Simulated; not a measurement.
{"property": "local vibrational modes of a defect", "host": "wurtzite GaN", "formula": "GaN", "defect": "B on a site of Ga paired with Mg on a site of Ga", "symbol": "B_Ga–Mg_Ga", "charge": "0", "space_group_of_the_host": "P6_3mc", "series": ["Local modes of B on a site of Ga paired with another defect, in wurtzite GaN", "Local modes of B_Ga–Mg_Ga in wurtzite GaN, by charge", "Local modes of B_Ga–Mg_Ga(0) across hosts"], "method": "Every value is calculated by DFT, and not measured, in the plane-wave PAW program VASP 6.6.1, and is in the meta-GGA r²SCAN unless it's under another method's name. The cell has 72 sites, on the lattice of r²SCAN in our DFT code, with one mean-value k-point, a cutoff of 500 eV and the PAW files B_GW, Ga_d_GW, Mg and N_GW_new. Each run began with a rough one in PBEsol. The form and spin that it starts from were the lowest at this charge in HSE06, in a search of many sites, shapes and spins in our DFT code, on an earlier build, in which this charge is stable for some Fermi levels. That leaves out states whose carrier spreads into the host's bands. Such a search misses a lower form in about 4% of cases. r²SCAN relaxed that start, and moved the light atom (B#1) by ±0.02 Å along three axes. The other force constants began as the perfect supercell's in r²SCAN, with guessed springs for new bonds. Those that a local mode needs were then calculated, by further moves along it, until at least 95% of it lay along calculated moves. That analysis is by our own code. To compare methods, the screened hybrid HSE06 and the GGAs PBEsol and RPBE were each set to relax the defect in that cell, and to move it there along the highest of those modes, up to three (only the highest of a degenerate set), allowing for a small change in their shape. All keep that one lattice. Each method's own would change its values. There is no dispersion term, spin–orbit coupling, temperature or zero-point expansion of the lattice.", "lab_check": "For modes of heavier atoms, r²SCAN passed a check against 45 measured lines in semiconductors, with none in an oxide. It found no mode for one. Its harmonic values of the rest were 2.0% off on average and 9% at worst, and its changes between defects in one host were 8% off, with the right sign in 269 of the 270 that were over 3%. HSE06 was about 2% off, and PBEsol and RPBE 3 to 4% too low. Over both H and heavier atoms, 45 isotope shifts were 4.6% off. Most of the measured lines were read in abstracts, reviews and tables, and no mode in a gap of the host's bands was among them.", "known_error": "In 95 defects in oxides, nitrides and other crystals with wide gaps, a cell of about twice this size changed local modes by 0.5% on average and 2.6% at most, but for one that relaxed otherwise. A 2×2×2 k-mesh changed those of about 120 defects by 0.2% on average and 3% at most. Harder PAW files at 950 eV changed 115 defects' modes by 0.5% on average and 7% at most. Moving every atom changed three defects' by at most 0.2%. A mode near a band's edge can count as local in one cell and not in another, and one can be missed if it's weakly localised, above all in a gap, or if it lies mostly on a displaced neighbour. Under 1,000 cm⁻¹ HSE06's values, which come from its forces, are now and then rough. ", "definitions": "A local mode here lies outside the perfect crystal's phonon bands (over 1% above their top, or in a gap and 2.5% clear of them), and has at least 30% of its kinetic energy on the light atoms and their neighbours. The defect's other atoms may have modes of their own, which are given apart, and only where they were calculated and lie over 2% above the bands. The point group is that of the atoms within about 3 Å of the defect, to 0.05 Å. Modes that it makes degenerate are given as one, at their mean, since the cell's shape and its k-points can split them, and can lower the point group too. Wavenumbers are harmonic unless they're called anharmonic, and are for each element's commonest isotope. Whether a mode shows in infrared absorption or Raman scattering isn't calculated. A light atom's force constants and own wavenumbers are with every other atom held, along its three principal axes, and aren't lines of a spectrum. Its quartiles are those of the wavenumbers among which its kinetic energy along that axis is shared once all atoms move. Inside the host's bands these are rough, since they rest mostly on the perfect crystal's force constants, and are no sharp lines. A small v is a vacancy.", "notes": ["PBEsol has no values, as by our test it relaxed to another structure, or put the unpaired electrons elsewhere.", "RPBE has no values, as by our test it relaxed to another structure, or put the unpaired electrons elsewhere."], "structure_in_r²SCAN": {"shape": "One B lies 0.53 Å from a 4-fold site of Ga, with 3 N at 1.49 to 1.55 Å. One Mg lies on a 4-fold site of Ga, with 4 N at 2.03 to 2.13 Å. Those two atoms are 3.17 Å apart.", "point_group": "C1", "atoms_Å": {"B#1": "0.000 0.000 0.000", "N#2": "0.305 1.290 -0.675", "N#3": "-0.956 -0.998 -0.663", "N#4": "0.352 -0.183 1.501", "Mg#5": "2.012 2.445 -0.152", "N#6": "2.259 -1.265 -0.873"}, "largest_force_left_eV/Å": 0.01}, "electrons_in_r²SCAN": {"net_spin_μB": 1, "moments_in_the_atoms'_spheres_μB": {"N#6": 0.57}, "least_gap_within_one_spin_at_the_k_point_eV": 0.91, "energies_of_other_net_spins_above_it_unrelaxed_eV": {"3 μB": 3.49}}, "top_of_the_host's_phonon_bands_in_r²SCAN": "742 cm⁻¹, from the force constants of a perfect cell of 156 sites. Those lack the long-range field of the longest longitudinal optical waves, which may lie higher, or in a gap. Without that field a gap among the optical bands can also close, and a mode in it then isn't listed.", "local_modes": [{"r²SCAN_wavenumber_cm⁻¹": 1001, "degeneracy": 1, "lies": "35% above the host's phonon bands", "motion": "It mainly stretches N#2–B#1.", "shares_of_its_kinetic_energy": {"B#1": 0.64, "N#2": 0.29, "N#3": 0.02}, "moves_for_a_longest_of_1": {"B#1": "-0.30 -0.88 0.37", "N#2": "0.15 0.51 -0.29", "N#3": "0.06 0.16 -0.02", "N#4": "0.04 0.10 -0.03"}, "changes_of_bonds_with_those_moves": {"B#1–N#2": 1.59, "B#1–N#3": -0.74, "B#1–N#4": -0.42}, "direction_of_B#1's_move": "69° from the c axis", "isotopes_in_r²SCAN": [{"change": "¹⁰B in place of ¹¹B at B#1", "wavenumber_cm⁻¹": 1033, "shift_cm⁻¹": 32.0}, {"change": "¹⁵N in place of ¹⁴N at N#2", "wavenumber_cm⁻¹": 992, "shift_cm⁻¹": -9.4}], "by_method_cm⁻¹": {"r²SCAN": 1001, "HSE06": 1025}, "methods'_range_as_%_of_their_mean": 2.3}, {"r²SCAN_wavenumber_cm⁻¹": 884, "degeneracy": 1, "lies": "19% above the host's phonon bands", "shares_of_its_kinetic_energy": {"B#1": 0.6, "N#3": 0.23, "N#2": 0.05, "N#4": 0.04}, "moves_for_a_longest_of_1": {"B#1": "0.45 0.27 0.85", "N#2": "0.00 0.10 -0.24", "N#3": "-0.27 -0.33 -0.34", "N#4": "-0.09 -0.05 -0.22"}, "changes_of_bonds_with_those_moves": {"B#1–N#2": 0.25, "B#1–N#3": 1.36, "B#1–N#4": -1.12}, "direction_of_B#1's_move": "31° from the c axis", "isotopes_in_r²SCAN": [{"change": "¹⁰B in place of ¹¹B at B#1", "wavenumber_cm⁻¹": 911, "shift_cm⁻¹": 26.9}, {"change": "¹⁵N in place of ¹⁴N at N#3", "wavenumber_cm⁻¹": 878, "shift_cm⁻¹": -6.2}], "by_method_cm⁻¹": {"r²SCAN": 884, "HSE06": 910}, "methods'_range_as_%_of_their_mean": 2.9}, {"r²SCAN_wavenumber_cm⁻¹": 802, "degeneracy": 1, "lies": "8% above the host's phonon bands", "motion": "It's mostly a motion of other atoms, with under a tenth of its kinetic energy on B#1.", "shares_of_its_kinetic_energy": {"N#4": 0.35, "N#3": 0.27, "N#2": 0.22, "B#1": 0.08}, "moves_for_a_longest_of_1": {"B#1": "-0.12 0.22 -0.48", "N#2": "0.25 0.68 -0.30", "N#3": "-0.42 -0.74 -0.21", "N#4": "0.23 -0.23 0.94", "Mg#5": "-0.07 -0.05 -0.02", "N#6": "0.04 -0.03 0.01"}, "changes_of_bonds_with_those_moves": {"B#1–N#2": 0.39, "B#1–N#3": 0.71, "B#1–N#4": 1.51}, "isotopes_in_r²SCAN": [{"change": "¹⁰B in place of ¹¹B at B#1", "wavenumber_cm⁻¹": 805, "shift_cm⁻¹": 2.6}], "by_method_cm⁻¹": {"r²SCAN": 802, "HSE06": 814}, "methods'_range_as_%_of_their_mean": 1.5}, {"r²SCAN_wavenumber_cm⁻¹": 517, "degeneracy": 1, "lies": "in the gap between the host's phonon bands, from 342 to 538 cm⁻¹", "motion": "It's mostly a motion of other atoms, with under a tenth of its kinetic energy on B#1.", "shares_of_its_kinetic_energy": {"N#2": 0.36, "N#3": 0.26, "N#4": 0.22}, "moves_for_a_longest_of_1": {"B#1": "0.21 0.01 -0.03", "N#2": "0.27 -0.49 -0.83", "N#3": "-0.39 -0.06 0.75", "N#4": "0.33 0.70 0.08", "Mg#5": "0.02 0.05 0.04"}}, {"r²SCAN_wavenumber_cm⁻¹": 500, "degeneracy": 1, "lies": "in the gap between the host's phonon bands, from 342 to 538 cm⁻¹", "motion": "It's mostly a motion of other atoms, with under a tenth of its kinetic energy on B#1.", "shares_of_its_kinetic_energy": {"N#2": 0.4, "N#4": 0.36, "N#3": 0.06}, "moves_for_a_longest_of_1": {"B#1": "-0.04 0.14 0.10", "N#2": "-0.93 0.36 -0.04", "N#3": "-0.14 0.08 0.34", "N#4": "0.91 -0.18 -0.21", "Mg#5": "0.16 0.02 0.03"}}, {"r²SCAN_wavenumber_cm⁻¹": 487, "degeneracy": 1, "lies": "in the gap between the host's phonon bands, from 342 to 538 cm⁻¹", "motion": "It's mostly a motion of other atoms, with under a tenth of its kinetic energy on B#1.", "shares_of_its_kinetic_energy": {"N#3": 0.5, "N#2": 0.19, "N#4": 0.16, "Mg#5": 0.03}, "moves_for_a_longest_of_1": {"B#1": "0.01 0.09 -0.04", "N#2": "0.57 0.06 0.21", "N#3": "-0.80 0.61 0.00", "N#4": "0.25 -0.46 -0.21", "Mg#5": "-0.15 -0.07 -0.06"}, "changes_of_bonds_with_those_moves": {"B#1–N#3": 0.15}, "isotopes_in_r²SCAN": [{"change": "¹⁵N in place of ¹⁴N at N#3", "wavenumber_cm⁻¹": 479, "shift_cm⁻¹": -8.4}]}, {"r²SCAN_wavenumber_cm⁻¹": 432, "degeneracy": 1, "lies": "in the gap between the host's phonon bands, from 342 to 538 cm⁻¹", "shares_of_its_kinetic_energy": {"N#3": 0.24, "B#1": 0.19, "N#2": 0.18, "N#4": 0.11, "Mg#5": 0.1}, "moves_for_a_longest_of_1": {"B#1": "0.76 0.48 -0.44", "N#2": "0.46 0.67 -0.32", "N#3": "0.82 0.41 -0.35", "N#4": "0.47 0.34 -0.35", "Mg#5": "-0.36 -0.33 -0.10", "N#6": "0.05 -0.03 -0.02"}, "isotopes_in_r²SCAN": [{"change": "¹⁰B in place of ¹¹B at B#1", "wavenumber_cm⁻¹": 436, "shift_cm⁻¹": 4.0}]}, {"r²SCAN_wavenumber_cm⁻¹": 427, "degeneracy": 1, "lies": "in the gap between the host's phonon bands, from 342 to 538 cm⁻¹", "shares_of_its_kinetic_energy": {"N#4": 0.28, "B#1": 0.25, "N#3": 0.13, "N#2": 0.11, "Mg#5": 0.03}, "moves_for_a_longest_of_1": {"B#1": "0.47 -0.72 -0.50", "N#2": "0.13 -0.50 -0.28", "N#3": "0.13 -0.52 -0.36", "N#4": "0.48 -0.69 -0.41", "Mg#5": "0.13 0.19 0.08", "N#6": "0.08 -0.04 -0.04"}, "direction_of_B#1's_move": "60° from the c axis", "isotopes_in_r²SCAN": [{"change": "¹⁰B in place of ¹¹B at B#1", "wavenumber_cm⁻¹": 432, "shift_cm⁻¹": 4.6}, {"change": "¹⁵N in place of ¹⁴N at N#4", "wavenumber_cm⁻¹": 423, "shift_cm⁻¹": -4.5}]}, {"r²SCAN_wavenumber_cm⁻¹": 411, "degeneracy": 1, "lies": "in the gap between the host's phonon bands, from 342 to 538 cm⁻¹", "shares_of_its_kinetic_energy": {"N#4": 0.27, "B#1": 0.19, "N#2": 0.17, "N#3": 0.16, "Mg#5": 0.04}, "moves_for_a_longest_of_1": {"B#1": "0.56 -0.24 0.72", "N#2": "0.37 -0.19 0.68", "N#3": "0.49 -0.10 0.59", "N#4": "0.56 -0.28 0.78", "Mg#5": "-0.22 -0.05 -0.16", "N#6": "0.07 -0.05 -0.03"}, "isotopes_in_r²SCAN": [{"change": "¹⁰B in place of ¹¹B at B#1", "wavenumber_cm⁻¹": 414, "shift_cm⁻¹": 3.4}]}], "light_atoms_in_r²SCAN": [{"atom": "B#1", "neighbours_Å": {"N#2": 1.488, "N#3": 1.533, "N#4": 1.552}, "principal_axes": [{"axis": "-0.31 -0.89 0.34", "force_constant_eV/Å²": 29.7, "own_wavenumber_cm⁻¹": 857, "quartiles_cm⁻¹": [430, 1000, 1000]}, {"axis": "0.44 0.19 0.88", "force_constant_eV/Å²": 23.5, "own_wavenumber_cm⁻¹": 761, "quartiles_cm⁻¹": [540, 880, 880]}, {"axis": "0.84 -0.42 -0.33", "force_constant_eV/Å²": 16.1, "own_wavenumber_cm⁻¹": 631, "quartiles_cm⁻¹": [430, 700, 740]}]}], "bonds_by_method_Å": {"mean from B#1 to N#2 and N#3": {"r²SCAN": 1.51, "HSE06": 1.508}}, "host_crystal": {"primitive_cell_Å": ["3.1839 0.0000 0.0000", "-1.5920 2.7574 0.0000", "0.0000 0.0000 5.1846"], "supercell_matrices": {"72 sites": [[-2, 1, 1], [2, -1, 1], [3, 3, 1]]}}, "run_times": ["r²SCAN relaxation, force constants and local modes, in VASP, in the small cell (72 atoms): 15,097 s on 16 vCPUs (AMD EPYC).", "HSE06 relaxation and displacements, in VASP, in the small cell (72 atoms): 7,391 s on 32 vCPUs (AMD EPYC).", "PBEsol relaxation and displacements, in VASP, in the small cell (72 atoms): 1,819 s on 16 vCPUs (AMD EPYC).", "RPBE relaxation and displacements, in VASP, in the small cell (72 atoms): 3,395 s on 16 vCPUs (AMD EPYC).", "r²SCAN single point at another spin, in VASP, in the small cell (72 atoms): 224 s on 16 vCPUs (AMD EPYC)."]}